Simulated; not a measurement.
{"title": "Si (adatom) + Al (top layer) → Si (top layer) + Al (adatom), on AlAs(110)", "sort": "incorporation of an adatom", "process": "epitaxy on AlAs from the vapour, or its doping, pretreatment or contamination", "equation": "Si (adatom) + Al (top layer) → Si (top layer) + Al (adatom)", "surface": "AlAs(110): unreconstructed, and the face of cleavage rather than the usual one of growth. It is clean.", "series": [{"series": "incorporation of an adatom, as the crystal changes (dopant: Si; its sublattice: cation sites; face: (110); cover: none)", "what_changes": "the crystal", "here": "AlAs"}, {"series": "incorporation of an adatom, as the dopant changes (its sublattice: cation sites; crystal: AlAs; face: (110); cover: none)", "what_changes": "the dopant", "here": "Si"}], "method": {"slab": "The slab has 5 atomic layers, and was built at the bulk's r²SCAN+rVV10 lattice constants. Its lowest layer is held, as is the underside's ending of H. The top's reconstruction and cover were chosen, and weren't tested against others. For this record DFT relaxed all but the 24 held atoms of the slab's 73 (Al₃₀SiAs₃₀H₁₂), in a periodic cell of 12.02 by 11.33 Å at 90° (1.36 nm²) that is 25 Å high.", "dft": "Plane-wave PAW DFT in our DFT code, with a cutoff of 510 eV (around which the plane waves fade out), a 2×2 mesh of k-points shifted from Γ by 0.5 and 0.5 of a step, Gaussian smearing of 0.02 eV and a dipole correction. Structures were converged on r²SCAN+rVV10's own forces, to 0.03 eV/Å unless a doubt says otherwise, by our optimiser, in which a learned potential only chooses the next point. Each energy is then a single point with a search for lower electronic states, magnetic ones included. The values in HSE06-D3(BJ), rev-vdW-DF2, RPBE and ωB97M-V are such single points on r²SCAN+rVV10's structures, and not those methods' own minima or saddles. RPBE has no dispersion term, so can put a state that dispersion binds, as it does a large adsorbed molecule, far too high.", "search": "Where a state's sites or forms were searched, that was done with the potential PET-MAD (PET-MAD-S 1.6, learned from r²SCAN without spin), with D3(BJ) added. DFT relaxed the lowest few, and its lowest is given, passing over any that were seen to have split or swapped atoms. A lower form may exist."}, "known_errors": ["This sort of energy hasn't been checked against measurements.", "On our structures, mostly of non-metals, VASP's single points repeated 133 of r²SCAN+rVV10's barriers to 0.008 eV on average (1% of their mean size), and 159 reaction energies to 0.012 eV (1%). A finer k-mesh moved such values by under 0.01 eV on average (under 1%), and by 0.17 eV at most.", "Energies are electronic ones, extrapolated to no smearing, with no zero-point, thermal or entropy terms and no spin–orbit coupling. They hold for this slab and coverage, and the slab's size wasn't varied for this case."], "values": [{"quantity": "incorporation energy", "definition": "The change in energy as an adatom of Si and one Al atom of the top layer swap roles, which is negative where that is favoured. Each adatom is in the lowest place that was found near the site, other than those in which it enters the lattice, which can be lower. No path between the two was calculated.", "eV": {"r²SCAN+rVV10": 0.01, "HSE06-D3(BJ)": 0.0, "rev-vdW-DF2": -0.12, "RPBE": -0.12, "ωB97M-V": 0.13}, "agreement": "The slab's 4 methods with dispersion disagree on the sign, and span 0.25 eV."}], "states": {"about": "All of these are r²SCAN+rVV10's, unless a key names another method. An atom's number is its place in the cell, and a bonded neighbour is any atom within about 1.3 times the sum of the covalent radii, which at a saddle can be a mere contact. A slab's gap and edges are those of the whole thin slab at its k-points, surface states and underside included, so they aren't the material's own. Those points omit Γ, so they can overstate even the slab's gap, and serve only to compare states. The dipole is the whole cell's, and is positive where its positive end is on top.", "each": [{"state": "Si as an adatom", "formula": "Al₃₀SiAs₃₀H₁₂", "forms_relaxed_by_dft": 3, "bonded_neighbours_Å": {"Si73": "As4 2.42, Al8 2.50, Al7 2.51", "Al8": "As5 2.43, As20 2.45, As4 2.51, Si73 2.50"}, "bader_charges_e": {"Si73": -0.4, "Al8": 1.98}, "gap_eV": {"r²SCAN+rVV10": 1.28, "HSE06-D3(BJ)": 1.74}, "band_edges_from_the_vacuum_eV": {"r²SCAN+rVV10": {"highest_filled": -5.45, "lowest_empty": -4.17}, "HSE06-D3(BJ)": {"highest_filled": -5.64, "lowest_empty": -3.9}}, "dipole_e_Å": 0.12, "positions_Å": "As4 2.00 3.98 15.28; As5 6.01 4.03 15.59; Al7 -0.05 5.40 15.10; Al8 4.06 5.40 15.11; As20 4.02 7.02 13.27; Si73 2.00 6.17 16.31"}, {"state": "Si in the top layer, and the Al atom that it displaced as an adatom nearby", "formula": "Al₃₀SiAs₃₀H₁₂", "forms_relaxed_by_dft": 8, "bonded_neighbours_Å": {"Al73": "Si8 2.56, Al9 2.67, As11 2.73", "Si8": "As5 2.38, As20 2.41, As4 2.44, Al73 2.56"}, "bader_charges_e": {"Al73": 0.71, "Si8": 0.37}, "gap_eV": {"r²SCAN+rVV10": 1.51, "HSE06-D3(BJ)": 1.84}, "band_edges_from_the_vacuum_eV": {"r²SCAN+rVV10": {"highest_filled": -5.21, "lowest_empty": -3.7}, "HSE06-D3(BJ)": {"highest_filled": -5.37, "lowest_empty": -3.53}}, "dipole_e_Å": 0.16, "positions_Å": "As4 2.16 4.22 15.55; As5 5.92 4.02 15.34; Si8 4.15 5.60 15.22; Al9 7.94 5.46 15.23; As11 5.97 9.62 15.39; As20 4.01 6.96 13.23; Al73 6.02 7.02 16.24"}]}, "run_times": ["relaxations with the learned potential PET-MAD and D3(BJ), 2 runs (73 atoms): 62 to 79 s each on 8 vCPUs (AMD EPYC).", "r²SCAN+rVV10 relaxation in our DFT code, with the learned potential PET-MAD choosing the steps, 11 runs (73 atoms): 48 to 351 s each on 16 vCPUs (AMD EPYC, AMD EPYC 9755, Intel Xeon, Intel Xeon 6975P-C, Intel Xeon Platinum 8259CL).", "r²SCAN+rVV10 single point in our DFT code, with a search for lower electronic states, 11 runs (73 atoms): 146 to 494 s each on 16 vCPUs (AMD EPYC, Intel Xeon).", "rev-vdW-DF2 single point in our DFT code, with a search for lower electronic states, 2 runs (73 atoms): 83 to 100 s each on 16 vCPUs (Intel Xeon, Intel Xeon 6975P-C).", "RPBE single point in our DFT code, with a search for lower electronic states, 2 runs (73 atoms): 61 to 89 s each on 16 vCPUs (Intel Xeon, Intel Xeon 6975P-C).", "HSE06-D3(BJ) single point in our DFT code, with a search for lower electronic states, 2 runs (73 atoms): 601 to 894 s each on 16 vCPUs (Intel Xeon, Intel Xeon 6975P-C).", "ωB97M-V single point in our DFT code, with a search for lower electronic states, 2 runs (73 atoms): 2,316 to 3,098 s each on 16 vCPUs (AMD EPYC, AMD EPYC 9755)."]}